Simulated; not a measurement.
{"formula": "Ba4AgCuO6", "space_group": "Cmcm", "property": "lattice thermal conductivity", "of": {"temperature_K": 300}, "method": {"name": "the phonons' Boltzmann equation with three-phonon, four-phonon and isotope scattering, and wave-like tunnelling between branches, on forces from r²SCAN", "program": "The DFT code, phono3py 4.13 and FourPhonon 1.3, with our own scripts for the force constants", "known_error": "In our test of r²SCAN near 300 K on 44 crystals that are bonded in three dimensions, it lay typically 13% above single crystals' measured values and 50% above polycrystals', and one in ten was off by a factor of 2."}, "notes": ["The crystal is taken as perfectly ordered, and any mixing of its elements on one kind of site, as in a solid solution, would usually lower the conductivity, and greatly if their masses differ widely.", "The conductivity is a mean over directions, for the perfect lattice as it is at 0 K, whether or not that survives to this temperature.", "The force constants were fitted to the forces in 58 randomly displaced supercells, with Born charges found by perturbation theory with r²SCAN.", "The strongest bonds set the cubic forces' share, which says little of a loosely held atom.", "The carriers' medians are weighted by the heat that each mode carries, and that of the free path needn't be the product of the other two. These medians follow whichever modes still carry the heat, so more scattering can raise them.", "Branches are counted from the lowest at each wavevector.", "The phonons' mesh has 270 wavevectors, and a listed mode's share of the heat is that of all its equivalent wavevectors together. The modes nearest Γ also stand for the longer waves that the mesh misses, so their shares, and those of the lowest frequencies, depend on the mesh.", "Tunnelling between branches is in the conductivity, and is left out of the shares of the heat and of the medians.", "An element's sites are numbered in the order in which the structure lists them.", "Wavevectors q are in the reciprocal axes of the conventional cell.", "The remaining notes are on the crystal's structure and ground state.", "The gap in r²SCAN is typically 20 to 30% too narrow, by our tests."], "values": {"conductivity_W_per_m_K": 3.4, "conductivity_by_axis_W_per_m_K": {"a": 3.7, "b": 3.2, "c": 3.3}, "isotopically_pure_conductivity_W_per_m_K": 3.4, "conductivity_in_100_nm_grains_W_per_m_K": 2.3, "conductivity_by_axis_within_one_100_nm_grain_W_per_m_K": {"a": 2.5, "b": 2.3, "c": 2.2}, "frequency_below_which_heat_is_carried_in_100_nm_grains_cm-1": {"50%": 54, "90%": 210}, "percent_of_heat_by_the_lowest_three_branches_in_100_nm_grains": 54, "lattice_thermal_diffusivity_mm2_per_s": 1.7, "isochoric_heat_capacity_MJ_per_m3_K": 2.06, "heat_carriers": {"median_free_path_nm": 34, "median_speed_km_per_s": 2.3, "median_lifetime_ps": 15, "percent_of_heat_capacity_that_carries_half_the_heat": 0.7}, "frequency_below_which_heat_is_carried_cm-1": {"50%": 43, "90%": 124}, "percent_of_heat_by_frequency_cm-1": {"0 to 25": 21, "25 to 50": 40, "50 to 75": 18, "75 to 100": 7, "100 to 125": 4, "125 to 150": 2, "150 to 175": 1, "175 to 200": 0, "200 to 225": 1, "225 to 250": 1, "over 250": 5}, "percent_of_heat_by_branch": {"1": 23, "2": 25, "3": 19, "4": 5, "5": 6, "6": 1, "7 to 72": 21}, "modes_that_carry_the_most_heat": [{"branch": 3, "at": "q = (0, 1/9, 1/5)", "equivalent_wavevectors": 4, "frequency_cm-1": 38, "speed_km_per_s": 4.1, "lifetime_ps": 29, "percent_of_heat": 3.2}, {"branch": 2, "at": "q = (0, 0, 1/5)", "equivalent_wavevectors": 2, "frequency_cm-1": 15, "speed_km_per_s": 2.4, "lifetime_ps": 150, "percent_of_heat": 3.0}, {"branch": 2, "at": "q = (0, 1/9, 0)", "equivalent_wavevectors": 2, "frequency_cm-1": 16, "speed_km_per_s": 2.4, "lifetime_ps": 130, "percent_of_heat": 3.0}, {"branch": 2, "at": "q = (1/3, 0, 0)", "equivalent_wavevectors": 2, "frequency_cm-1": 20, "speed_km_per_s": 2.3, "lifetime_ps": 94, "percent_of_heat": 2.8}, {"branch": 3, "at": "q = (1/3, 0, 1/5)", "equivalent_wavevectors": 4, "frequency_cm-1": 48, "speed_km_per_s": 4.5, "lifetime_ps": 16, "percent_of_heat": 2.7}, {"branch": 1, "at": "q = (0, 0, 1/5)", "equivalent_wavevectors": 2, "frequency_cm-1": 14, "speed_km_per_s": 2.3, "lifetime_ps": 140, "percent_of_heat": 2.6}, {"branch": 3, "at": "q = (1/3, 1/9, 0)", "equivalent_wavevectors": 4, "frequency_cm-1": 50, "speed_km_per_s": 4.5, "lifetime_ps": 15, "percent_of_heat": 2.5}, {"branch": 1, "at": "q = (1/3, 0, 1/5)", "equivalent_wavevectors": 4, "frequency_cm-1": 25, "speed_km_per_s": 2.4, "lifetime_ps": 52, "percent_of_heat": 2.5}], "heat_capacity_weighted_anharmonic_linewidth_percent_of_frequency": 2.6, "cubic_forces_at_classical_thermal_displacements_percent_of_harmonic": 19, "four_phonon_percent_of_heat_carrying_phonons_scattering": 6, "tunnelling_percent_of_conductivity": 9}, "structure": {"cell": {"a": 13.126, "b": 5.708, "c": 11.317}, "sites": [["Ag", "4c", 0, 0.4267, 0.25], ["Ba", "8e", 0.3529, 0, 0], ["Ba", "8g", 0.1434, 0.9415, 0.25], ["Cu", "4a", 0, 0, 0], ["O", "8e", 0.1445, 0, 0], ["O", "8f", 0, 0.2509, 0.6015], ["O", "8g", 0.1599, 0.4194, 0.25]], "relaxed_in": "r²SCAN", "starting_structure": "a guess, made by putting other elements into another crystal's structure, and relaxing or resizing it with learned potentials"}, "ground_state": {"method": "r²SCAN", "program": "dft", "energy_above_hull_meV_per_atom": 0, "magnetic_order": "none"}, "notes_on_the_results": {"notes": ["The conductivity would be 6% higher without four-phonon scattering, and 1% lower in the relaxation-time approximation.", "Our own correction for the longest sound waves, which phono3py's mesh samples poorly, gives 14% of the conductivity.", "The grains' walls are taken to scatter every phonon. The conductivity in grains includes 0.31 W/(m K) of tunnelling, which was calculated again with the walls' scattering added to the modes' widths. The values by axis within one grain include tunnelling.", "Tunnelling isn't calculated again for the mean values without four-phonon scattering and with one isotope of each element, but is held at 0.31 W/(m K).", "By the fitted force constants, the lowest optical mode at Γ is 60 cm⁻¹, moving the atoms mostly along b, with 72% of its kinetic energy on Ba (70% on Ba1) and 14% on Cu; and the lowest mode of the waves that double the cell, at q = (0, 0, 1/2), is 34 cm⁻¹, moving the atoms mostly along a, with 68% of its kinetic energy on Ba (36% on Ba1 and 33% on Ba2), 12% on Ag and 11% on O. Under 40 cm⁻¹ the fit can be off by tens of cm⁻¹, and can hide a weak instability. A mode can be low because its atoms are heavy, so these shares needn't show which atom is held most loosely.", "A separate calculation of its harmonic spectrum, by frozen waves, found no imaginary mode at its own wavevectors."]}, "run_times": {"this_property": ["Drawing of randomly displaced supercells: 2 s on 4 vCPUs (AMD EPYC).", "r²SCAN single point, 62 runs: from 15 s (72 atoms, 6 k-points) to 77 s (120 atoms, 6 k-points) on 16 vCPUs, summing to 35 min.", "r²SCAN DFPT permittivity and Born charges with their ground state (24 atoms, 40 k-points, further k-points of its own for the field's response): 61 s on 16 vCPUs (AMD EPYC).", "phono3py and FourPhonon, phonon Boltzmann transport with three-phonon scattering and randomly sampled four-phonon processes, after a fit of force constants to given forces (24 atoms, 270 three-phonon q-points): 3.4 min on 16 vCPUs (AMD EPYC).", "Together these used 11 vCPU-hours."]}}